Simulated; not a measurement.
{"series": "A film of wurtzite Al₀.₆₇Sc₀.₃₃N (0001), 8 cation planes thick, at the polar bulk's lattice, between Ta-ended TaN(111) electrodes, polarised upwards, with one N vacancy", "what_changes": "the defect's depth, from the bottom", "about": "These values are gathered from the members' own records, and the series may have further members that aren't given here. A pair of members is compared in the methods that have both. The methods disagree on it if two put it in opposite orders, each by more than any stated margin, and it's otherwise too close to tell if one is within that margin. Signs are counted likewise. A percentage is null where the mean size is within the margin. Agreement between methods doesn't show that they're right.", "quantities": [{"quantity": "the energy to make the defect, in eV, against half of N₂", "methods_and_checks": ["Each is a shorted, periodic stack at 0 K, relaxed in r²SCAN+rVV10 in VASP from one domain, with interfaces that the learned potential PET-MAD proposed. The other methods are single points on that structure. The electrodes are strained onto the film, by amounts and in cells that can differ between members. An alloy is one ordered arrangement. A stack with an electrode of pure Fe, Co or Ni has collinear spin, and any other has no spin, even if it's magnetic. A defect can trade electrons with the electrodes, and a charged one is then a sheet of charge, which can cost more than a dilute one would. These energies have no measured values to be checked against. Faces of nearly the same energy can have very different barriers, and the search can miss a lower one. Between HfO₂, Hf₀.₅Zr₀.₅O₂ and ZrO₂ on one electrode, beyond the usual shift between those films, 30% of the barriers differed by over 0.25 eV (14% of their mean), and the worst by 2.5 eV, which can reverse the change on switching. So such a difference may come from the face that was found, and not from the film or electrode."], "members": [{"member": "in the outermost layer at the bottom face", "note": "There is one in 55 Å², and the emptied site is -0.5 Å above the bottom cation plane. It has doubts on a distorted electrode and a band edge that may pin a lower method.", "r²SCAN+rVV10": 3.21, "PBEsol": 2.84, "LDA": 3.22, "RPBE": 2.45}, {"member": "in the outermost layer at the top face", "note": "There is one in 55 Å², and the emptied site is 16.7 Å above the bottom cation plane. It has doubts on a distorted electrode and a band edge that may pin a lower method.", "r²SCAN+rVV10": 3.69, "PBEsol": 3.19, "LDA": 3.61, "RPBE": 2.7}], "agreement": {"margin": 0.05, "all methods": {"on_each_member's_sign": {"agree": 2, "disagree": 0}, "on_each_pair's_order": {"agree": 1, "disagree": 0}}, "PBEsol against r²SCAN+rVV10": {"on_each_member's_sign": {"agree": 2, "disagree": 0}, "on_each_pair's_order": {"agree": 1, "disagree": 0}, "mean_difference": -0.435, "mean_absolute_difference_as_percent_of_the_mean_size": 12.6, "mean_absolute_difference_in_changes_between_members_as_percent_of_their_mean_size": 27.1}, "LDA against r²SCAN+rVV10": {"on_each_member's_sign": {"agree": 2, "disagree": 0}, "on_each_pair's_order": {"agree": 1, "disagree": 0}, "mean_difference": -0.035, "mean_absolute_difference_as_percent_of_the_mean_size": 1.3, "mean_absolute_difference_in_changes_between_members_as_percent_of_their_mean_size": 18.8}, "RPBE against r²SCAN+rVV10": {"on_each_member's_sign": {"agree": 2, "disagree": 0}, "on_each_pair's_order": {"agree": 1, "disagree": 0}, "mean_difference": -0.875, "mean_absolute_difference_as_percent_of_the_mean_size": 25.4, "mean_absolute_difference_in_changes_between_members_as_percent_of_their_mean_size": 47.9}}}]}